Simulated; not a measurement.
{"material": "R-3 Ba₂BiSbO₆(10-14) on Fd-3m MgRh₂O₄(110)", "family": "junctions of semiconductors and insulators", "design": {"substrate": "MgRh2O4", "film": "Ba2BiSbO6", "fit": 1}, "method": "One abrupt interface between two stoichiometric slabs in vacuum, at 0 K, with the film strained to the substrate. Indices are on the axes of each space group's standard setting. Each crystal was relaxed beforehand in r²SCAN+rVV10 in VASP. The learned potential PET-MAD ranked its faces and endings, and with D3 chose the arrangement, and but for magnetic metals and some other magnets set the film's thinning and inner displacements and each slab's far face, which DFT holds as they are. r²SCAN+rVV10 in our DFT code (PAW, 480 eV, dipole correction) relaxed up to 6 Å on each side of the interface, and the same atoms of each slab alone, for up to three pairs of endings. The values are those of the pair with the highest work of separation less the cost of its two cuts, which is the potential's. Band edges are those of the unstrained bulk crystals in HSE06, plus any spin–orbit shift, lined up by the atoms' potentials in each slab's middle, and followed to the interface along any field there. The spin–orbit shifts of Ba₂BiSbO₆ are HSE06's own, on that build. They're how far the whole zone's edges move, against the mean potential, when the coupling is turned on. The spin–orbit shifts of MgRh₂O₄ are from r²SCAN in VASP.", "check_against_measurements": {"summary": "The valence offsets were compared with published measurements on 103 pairs, whatever face was measured, and the conduction offsets on 40, many of them derived from measured gaps. They were 0.91 and 0.93 eV off (root mean square). Half of the valence offsets were within 0.38 eV, but 19 missed by over 1 eV, and the worst by 3.9 eV. Sorted afterwards, those with a face that is said to be made neutral by a partly filled plane, or with a warning of a field, did no better than predicting no change, and those with a gap of over 6 eV were about 1.2 eV off. The work and the dipole are unchecked. About a fifth of the library was added after this comparison: most of its magnets, ordered alloys and semimetals, every crystal of over 24 atoms, and those with Pr, Nd or a noble gas.", "properties": {"valence offset": {"bar": "missed, with a mean error in a change of 0.92 eV, against a bar of 0.35 and 1.76 for predicting no change", "least_change_taken_as_resolved": "0.95 eV"}, "conduction offset": {"bar": "missed, with a mean error in a change of 0.70 eV, against a bar of 0.35 and 1.42 for predicting no change", "least_change_taken_as_resolved": "0.95 eV"}}}, "known_limit": "Our DFT code often warns that a k-mesh, which is shifted off Γ, lacks the crystal's symmetry. For 107 bulk crystals with that warning, the HSE06 gaps were within 0.1 eV of VASP's. Its effect on the slabs is untested.", "warnings": ["Nothing tests how far the two crystals would react in time, or whether this interface could be grown. Other faces, endings or oxygen contents can give very different values."], "caution": "Some of these results are doubtful; see the notes after them.", "substrate": {"formula": "MgRh2O4", "space_group": "Fd-3m", "lattice_lengths_A": [8.526, 8.526, 8.526], "face": "(110)", "cells_in_the_ending": 1, "outer_planes_before_relaxing": "RhO₂, Mg₂Rh₂O₄ at 1.6 Å (the cut goes through a plane of Rh₂O₄, and leaves it partly filled, with RhO₂)", "on_the_relaxed_bare_face": "each element's outermost atom lies at a depth of 0.0 Å for O, 0.0 Å for Rh and 1.2 Å for Mg", "hse06_gap_eV": 3.12, "r2scan_rvv10_gap_without_spin_orbit_coupling_eV": 1.57, "spin_orbit_coupling_included": true, "bare_ionisation_energy_eV": 6.23, "bare_electron_affinity_eV": 3.12}, "film": {"formula": "Ba2BiSbO6", "space_group": "R-3", "lattice_lengths_A": [6.066, 6.066, 14.669], "face": "(10-14)", "cells_in_the_ending": 1, "outer_planes_before_relaxing": "O₂, Ba₂BiSbO₂ at 1.5 Å, O₃ at 2.9 Å (the cut goes through a plane of O₄, and leaves it partly filled, with O₂)", "on_the_relaxed_bare_face": "each element's outermost atom lies at a depth of 0.0 Å for O, 0.9 Å for Bi, 1.0 Å for Ba and 1.3 Å for Sb", "note": "The lattice lengths are the unstrained crystal's, and the bare levels the strained film's.", "hse06_gap_eV": 2.59, "r2scan_rvv10_gap_without_spin_orbit_coupling_eV": 2.34, "spin_orbit_coupling_included": true, "bare_ionisation_energy_eV": 5.65, "bare_electron_affinity_eV": 3.05}, "fit": "1 cell of Ba₂BiSbO₆(10-14) on 1 of MgRh₂O₄(110), with [1-210] along [1-10], in 51.4 Å² and 172 atoms; the film is strained by −0.2% and −0.6% in the plane and +0.5% along its normal", "values": {"valence_offset_eV": 0.07, "conduction_offset_eV": -0.45, "work_of_separation_J_per_m2": 2.22, "shortest_distance_across_A": 2.0, "interface_dipole_eV": -0.52, "alignment": "between types I and II, as the two valence edges are nearly level"}, "standard_errors": {"work_of_separation_J_per_m2": 0.01, "interface_dipole_eV": 0.05, "shortest_distance_across_A": 0.01}, "definitions": {"valence_offset_eV": "The film's valence edge less the substrate's.", "conduction_offset_eV": "The film's conduction edge less the substrate's.", "work_of_separation_J_per_m2": "The energy to part the interface into two relaxed slabs, with the film still strained.", "shortest_distance_across_A": "The shortest distance between an atom of the substrate and one of the film.", "interface_dipole_eV": "How far joining raises the film's levels against the substrate's, from where a common vacuum level puts them.", "standard_errors": "Rough allowances for tied endings, a field in a slab, charge in r²SCAN's bands or a semimetal's gap on the k-mesh. They aren't statistical, and leave out the method's own error."}, "search": ["the learned potential PET-MAD, with D3's dispersion, relaxed 128 placings of 6 pairs of endings, and has a work of separation of 2.29 J/m² for this one", "MgRh₂O₄ ends, before relaxing and in one cell of its face, in RhO₂, Mg₂Rh₂O₄ at 1.6 Å (the cut goes through a plane of Rh₂O₄, and leaves it partly filled, with RhO₂)", "Ba₂BiSbO₆ ends, before relaxing and in one cell of its face, in O₂, Ba₂BiSbO₂ at 1.5 Å, O₃ at 2.9 Å (the cut goes through a plane of O₄, and leaves it partly filled, with O₂)"], "other_endings": ["in the same DFT with Ba₂BiSbO₆ ending in O₂, Ba₂BiSbO₂ at 1.7 Å (the cut goes through a plane of O₃, and leaves it partly filled, with O₂), which ranks 0.03 J/m² behind: valence offset +0.08 eV, conduction offset −0.45 eV, dipole −0.41 eV and work of separation 2.25 J/m², with a bare ionisation energy of 5.74 eV for Ba₂BiSbO₆ and O–Mg nearest across (its joined cell's furthest atom, of O, moved 2.47 Å; less sure, for a field in a slab, states deep in a bare slab's gap, a rearranged joined cell and a rearranged bare slab)", "in the same DFT with MgRh₂O₄ ending in RhO₂, Mg₂Rh₂O₄ at 1.5 Å, Rh₂O₄ at 3.0 Å (the cut goes through a plane of Rh₂O₄, and leaves it partly filled, with RhO₂) and Ba₂BiSbO₆ ending in O₂, Ba₂BiSbO₂ at 1.7 Å (the cut goes through a plane of O₃, and leaves it partly filled, with O₂), which ranks 0.12 J/m² behind: valence offset +0.15 eV, conduction offset −0.38 eV, dipole −0.20 eV and work of separation 2.35 J/m², with a bare ionisation energy of 6.09 eV for MgRh₂O₄, a bare ionisation energy of 5.74 eV for Ba₂BiSbO₆ and O–Mg nearest across (its joined cell's furthest atom, of O, moved 3.64 Å; less sure, for a field in a slab, next to no gap in the joined cell, states deep in a bare slab's gap, a rearranged joined cell and the start of a reaction or of mixing)", "another pair of endings ties with the first, in this ranking or in the potential's alone, so its values could have come first"], "bonding": "shortest distance across 2.00 Å (O–Mg, the film's atom first); contacts within 1.17 times their covalent radii and 0.7 Å of both atoms' shortest: O–Mg 1.9 per nm² at 2.00 Å, O–Rh 5.8 per nm² at 2.00–2.05 Å, Sb–O 1.9 per nm² at 2.05 Å, Bi–O 1.9 per nm² at 2.37 Å, Ba–O 5.8 per nm² at 2.73–3.14 Å", "structure": {"cell_A": [[6.029, 0.0, 0.0], [0.0, 8.526, 0.0], [0.0, 0.0, 56.0]], "symbols": "O Rh O Mg Mg Rh Rh O O O O O O Rh Rh O O Mg Mg Rh Rh O O O O O O Rh Rh O O Mg Mg Rh Rh O O O O O O Rh Rh O O Mg Mg Rh Rh O O O O O O Rh Rh O O Mg Mg Rh Rh O O O O O O Rh Rh O O Mg Mg Rh Rh O O O O O O Rh Rh O O Mg Mg Rh Rh O O O O O O Rh Rh O O Mg Mg Rh Rh O O O O O Rh O O O O Ba Bi Sb Ba O O O O O O Ba Bi Sb Ba O O O O O O Ba Bi Sb Ba O O O O O O Ba Bi Sb Ba O O O O O O Ba Bi Sb Ba O O O O O O Ba Bi Sb Ba O O O", "substrate_atoms": 112, "positions_from_the_learned_potential_A": [[6.02, 0.96, 7.05], [0.0, 7.64, 7.18], [0.0, 5.52, 7.34], [0.0, 2.23, 8.51], [3.02, 8.47, 8.73], [4.5, 5.31, 8.61], [1.54, 5.31, 8.61], [1.4, 7.39, 8.56], [1.58, 3.36, 8.73], [4.63, 7.39, 8.56], [4.45, 3.36, 8.73], [6.03, 5.47, 10.02], [3.02, 5.23, 10.02], [3.02, 3.2, 10.09], [0.0, 7.48, 10.1], [6.03, 1.0, 10.2], [3.02, 1.16, 10.21], [3.02, 6.38, 11.62], [6.03, 4.24, 11.59], [1.5, 1.08, 11.6], [4.53, 1.08, 11.6], [4.41, 3.11, 11.63], [4.64, 7.55, 11.59], [1.62, 3.11, 11.63], [1.39, 7.54, 11.59], [3.01, 1.15, 13.0], [0.0, 0.98, 13.0], [0.0, 7.46, 13.11], [3.01, 3.2, 13.11], [3.01, 5.25, 13.23], [0.0, 5.41, 13.23], [0.0, 2.13, 14.62], [3.01, 0.0, 14.62], [4.52, 5.33, 14.62], [1.51, 5.33, 14.62], [1.39, 7.38, 14.62], [1.62, 3.28, 14.62], [4.64, 7.38, 14.62], [4.41, 3.28, 14.62], [0.0, 5.41, 16.01], [3.01, 5.25, 16.01], [3.01, 3.2, 16.13], [0.0, 7.46, 16.13], [0.0, 0.98, 16.24], [3.01, 1.15, 16.24], [3.01, 6.39, 17.63], [0.0, 4.26, 17.63], [1.51, 1.07, 17.63], [4.52, 1.07, 17.63], [4.41, 3.12, 17.63], [4.64, 7.54, 17.63], [1.62, 3.12, 17.63], [1.39, 7.54, 17.63], [3.01, 1.15, 19.03], [0.0, 0.98, 19.03], [0.0, 7.46, 19.14], [3.01, 3.2, 19.14], [3.01, 5.25, 19.26], [0.0, 5.41, 19.26], [0.0, 2.13, 20.65], [3.01, 0.0, 20.65], [4.52, 5.33, 20.65], [1.51, 5.33, 20.65], [1.39, 7.38, 20.65], [1.62, 3.28, 20.65], [4.64, 7.38, 20.65], [4.41, 3.28, 20.65], [0.0, 5.41, 22.04], [3.01, 5.25, 22.04], [3.01, 3.2, 22.16], [0.0, 7.46, 22.16], [0.0, 0.98, 22.27], [3.01, 1.15, 22.27], [3.01, 6.39, 23.66], [0.0, 4.26, 23.66], [1.51, 1.07, 23.66], [4.52, 1.07, 23.66], [4.41, 3.12, 23.66], [4.64, 7.54, 23.66], [1.62, 3.12, 23.66], [1.39, 7.54, 23.66], [3.01, 1.15, 25.06], [0.0, 0.98, 25.06], [0.0, 7.46, 25.17], [3.01, 3.2, 25.17], [3.01, 5.25, 25.29], [0.0, 5.41, 25.29], [6.02, 2.13, 26.7], [3.04, 8.49, 26.69], [4.53, 5.33, 26.67], [1.51, 5.34, 26.67], [1.42, 7.37, 26.64], [1.59, 3.29, 26.65], [4.67, 7.38, 26.69], [4.4, 3.29, 26.64], [0.01, 5.44, 28.03], [3.02, 5.23, 28.06], [3.0, 3.18, 28.14], [0.06, 7.45, 28.21], [0.05, 0.94, 28.29], [3.07, 1.14, 28.27], [3.1, 6.41, 29.7], [0.05, 4.28, 29.56], [1.54, 1.09, 29.67], [4.6, 1.02, 29.66], [4.57, 3.04, 29.31], [4.66, 7.57, 29.6], [1.57, 3.11, 29.59], [1.51, 7.56, 29.63], [3.02, 1.28, 31.0], [4.07, 3.11, 31.19], [5.34, 4.72, 31.35], [5.01, 5.57, 48.95], [2.6, 1.31, 48.93], [0.93, 7.87, 47.72], [3.97, 7.72, 47.97], [0.82, 5.59, 48.09], [1.16, 1.32, 47.7], [3.92, 3.5, 47.91], [1.08, 3.31, 47.66], [5.32, 1.37, 47.12], [3.02, 5.73, 46.39], [2.18, 1.27, 46.04], [5.93, 5.51, 46.1], [4.08, 3.6, 44.93], [1.27, 3.56, 44.85], [4.24, 1.31, 44.87], [4.28, 5.59, 44.91], [1.24, 7.6, 44.85], [4.52, 7.56, 44.8], [2.76, 5.77, 43.61], [0.02, 1.51, 43.4], [5.54, 5.34, 43.35], [2.8, 1.08, 43.13], [0.98, 7.83, 41.91], [4.28, 7.67, 41.87], [1.27, 5.54, 41.86], [1.27, 1.28, 41.86], [4.29, 3.41, 41.85], [1.57, 3.25, 41.82], [5.77, 1.47, 40.59], [3.03, 5.74, 40.38], [2.53, 1.04, 40.32], [5.81, 5.31, 40.11], [3.99, 3.53, 38.89], [1.27, 3.37, 38.85], [4.29, 1.24, 38.84], [4.29, 5.5, 38.84], [1.28, 7.64, 38.83], [4.58, 7.47, 38.79], [2.76, 5.7, 37.57], [0.02, 1.44, 37.36], [5.54, 5.27, 37.3], [2.8, 1.01, 37.09], [0.95, 7.75, 35.97], [4.28, 7.57, 35.92], [1.25, 5.48, 35.76], [1.28, 1.17, 35.81], [4.3, 3.33, 35.87], [1.59, 3.13, 35.72], [5.77, 1.39, 34.57], [2.96, 5.86, 34.36], [2.48, 0.83, 34.21], [5.75, 5.14, 34.07], [3.7, 3.51, 33.14], [1.15, 3.19, 32.7], [4.32, 0.99, 32.93], [4.19, 5.46, 32.88], [1.21, 7.51, 32.36], [4.7, 7.36, 32.88], [2.78, 5.66, 31.52], [0.09, 1.04, 31.05]], "relaxed_positions_A": [[6.02, 0.96, 7.05], [0.0, 7.64, 7.18], [0.0, 5.52, 7.34], [0.0, 2.23, 8.51], [3.02, 8.47, 8.73], [4.5, 5.31, 8.61], [1.54, 5.31, 8.61], [1.4, 7.39, 8.56], [1.58, 3.36, 8.73], [4.63, 7.39, 8.56], [4.45, 3.36, 8.73], [6.03, 5.47, 10.02], [3.02, 5.23, 10.02], [3.02, 3.2, 10.09], [0.0, 7.48, 10.1], [6.03, 1.0, 10.2], [3.02, 1.16, 10.21], [3.02, 6.38, 11.62], [6.03, 4.24, 11.59], [1.5, 1.08, 11.6], [4.53, 1.08, 11.6], [4.41, 3.11, 11.63], [4.64, 7.55, 11.59], [1.62, 3.11, 11.63], [1.39, 7.54, 11.59], [3.01, 1.15, 13.0], [0.0, 0.98, 13.0], [0.0, 7.46, 13.11], [3.01, 3.2, 13.11], [3.01, 5.25, 13.23], [0.0, 5.41, 13.23], [0.0, 2.13, 14.62], [3.01, 0.0, 14.62], [4.52, 5.33, 14.62], [1.51, 5.33, 14.62], [1.39, 7.38, 14.62], [1.62, 3.28, 14.62], [4.64, 7.38, 14.62], [4.41, 3.28, 14.62], [0.0, 5.41, 16.01], [3.01, 5.25, 16.01], [3.01, 3.2, 16.13], [0.0, 7.46, 16.13], [0.0, 0.98, 16.24], [3.01, 1.15, 16.24], [3.01, 6.39, 17.63], [0.0, 4.26, 17.63], [1.51, 1.07, 17.63], [4.52, 1.07, 17.63], [4.41, 3.12, 17.63], [4.64, 7.54, 17.63], [1.62, 3.12, 17.63], [1.39, 7.54, 17.63], [3.01, 1.15, 19.03], [0.0, 0.98, 19.03], [0.0, 7.46, 19.14], [3.01, 3.2, 19.14], [3.01, 5.25, 19.26], [0.0, 5.41, 19.26], [0.0, 2.13, 20.65], [3.01, 0.0, 20.65], [4.52, 5.33, 20.65], [1.51, 5.33, 20.65], [1.39, 7.38, 20.65], [1.62, 3.28, 20.65], [4.64, 7.38, 20.65], [4.41, 3.28, 20.65], [0.0, 5.41, 22.04], [3.01, 5.25, 22.04], [3.01, 3.2, 22.16], [0.0, 7.46, 22.16], [0.0, 0.98, 22.27], [3.01, 1.15, 22.27], [3.01, 6.39, 23.66], [0.0, 4.26, 23.66], [1.51, 1.07, 23.66], [4.52, 1.07, 23.66], [4.41, 3.12, 23.66], [4.64, 7.54, 23.66], [1.62, 3.12, 23.66], [1.39, 7.54, 23.66], [3.01, 1.15, 25.06], [0.0, 0.98, 25.06], [0.0, 7.46, 25.17], [3.01, 3.2, 25.17], [3.01, 5.25, 25.29], [0.0, 5.41, 25.29], [6.01, 2.13, 26.69], [3.03, 8.5, 26.69], [4.52, 5.34, 26.67], [1.51, 5.34, 26.67], [1.4, 7.38, 26.67], [1.59, 3.29, 26.65], [4.67, 7.38, 26.69], [4.4, 3.29, 26.65], [0.01, 5.44, 28.04], [3.02, 5.23, 28.06], [2.99, 3.19, 28.15], [0.05, 7.46, 28.23], [0.03, 0.96, 28.32], [3.07, 1.16, 28.29], [3.08, 6.39, 29.7], [0.06, 4.28, 29.57], [1.54, 1.08, 29.69], [4.59, 1.05, 29.7], [4.53, 3.05, 29.32], [4.61, 7.63, 29.55], [1.57, 3.09, 29.59], [1.5, 7.56, 29.63], [3.01, 1.25, 31.01], [4.07, 3.12, 31.2], [5.39, 4.74, 31.37], [5.03, 5.57, 48.96], [2.61, 1.3, 48.94], [0.95, 7.86, 47.73], [3.99, 7.71, 47.98], [0.83, 5.58, 48.09], [1.17, 1.31, 47.71], [3.94, 3.49, 47.92], [1.09, 3.3, 47.67], [5.33, 1.36, 47.13], [3.03, 5.73, 46.4], [2.19, 1.26, 46.05], [5.95, 5.5, 46.11], [4.09, 3.59, 44.94], [1.28, 3.55, 44.86], [4.26, 1.3, 44.88], [4.29, 5.58, 44.92], [1.26, 7.6, 44.86], [4.53, 7.56, 44.81], [2.77, 5.76, 43.62], [0.03, 1.51, 43.41], [5.55, 5.33, 43.36], [2.81, 1.07, 43.14], [0.99, 7.83, 41.92], [4.29, 7.66, 41.88], [1.28, 5.53, 41.87], [1.28, 1.27, 41.87], [4.3, 3.4, 41.86], [1.58, 3.24, 41.82], [5.79, 1.46, 40.6], [3.04, 5.73, 40.39], [2.54, 1.03, 40.33], [5.83, 5.3, 40.12], [4.01, 3.53, 38.9], [1.28, 3.36, 38.86], [4.3, 1.23, 38.85], [4.3, 5.5, 38.85], [1.29, 7.63, 38.84], [4.59, 7.46, 38.8], [2.77, 5.69, 37.58], [0.03, 1.43, 37.36], [5.55, 5.26, 37.31], [2.81, 1.0, 37.1], [0.97, 7.73, 35.99], [4.29, 7.55, 35.94], [1.27, 5.47, 35.77], [1.29, 1.16, 35.83], [4.3, 3.33, 35.88], [1.59, 3.12, 35.72], [5.77, 1.36, 34.58], [2.98, 5.86, 34.36], [2.49, 0.82, 34.23], [5.77, 5.17, 34.09], [3.73, 3.52, 33.18], [1.17, 3.19, 32.7], [4.31, 0.98, 32.96], [4.22, 5.46, 32.89], [1.24, 7.49, 32.4], [4.7, 7.35, 32.83], [2.81, 5.6, 31.51], [0.09, 1.05, 31.07]], "largest_force_eV_per_A": 0.028}, "notes_on_the_results": {"warnings": ["The slab of MgRh₂O₄ carries a field, by which its levels are put 0.22 eV higher at the interface than in its middle. The values are less sure for that.", "Alone, the slab of MgRh₂O₄ has states deep in its gap, as a face that isn't fully reconstructed does. Its bare levels, the dipole and the work may therefore be far from a real surface's, and so may the line-up where the crystals hardly bond.", "Ba₂BiSbO₆'s bare levels, and so the dipole, are those of its partly filled plane, and may be far from a real surface's. So may the line-up, where the crystals hardly bond.", "The joined cell has rearranged, moving an atom of O in MgRh₂O₄ by 2.4 Å, and another search could end elsewhere.", "Alone, the slab of MgRh₂O₄ has rearranged, moving an atom of O by 1.3 Å. Its bare levels are that slab's, and the work is measured against it.", "The comparison with measurements had no search of the whole zone, and took every spin–orbit shift from r²SCAN, so it doesn't test how the edges of Ba₂BiSbO₆ are found here."]}, "run_times": ["structure search with the learned potential PET-MAD and D3 (172 atoms): 1,074 s on 16 vCPUs (AMD EPYC).", "r²SCAN+rVV10 potentials and edges of a bulk crystal in our DFT code, 2 runs (10 to 14 atoms): 5 to 6 s each on 16 vCPUs (AMD EPYC).", "HSE06 band edges of a bulk crystal in our DFT code, 2 runs (10 to 14 atoms): 11 to 12 s each on 16 vCPUs (AMD EPYC, Intel Xeon).", "r²SCAN+rVV10 relaxation of a slab in our DFT code, 7 runs (60 to 172 atoms): 42 to 1,856 s each on 16 vCPUs (AMD EPYC, Intel Xeon).", "r²SCAN+rVV10 single point of a slab in our DFT code, 7 runs (60 to 172 atoms): 46 to 443 s each on 16 vCPUs (AMD EPYC).", "HSE06 band edges of MgRh₂O₄, at listed points and over the zone, in our DFT code (14 atoms): 19 s on 16 vCPUs (AMD EPYC).", "HSE06 band edges of Ba₂BiSbO₆, at listed points and over the zone, in our DFT code (10 atoms): 13 s on 16 vCPUs (AMD EPYC).", "HSE06 band edges of Ba₂BiSbO₆ over the zone, without and with spin–orbit coupling, each started from r²SCAN, in our DFT code (10 atoms): 150 s on 16 vCPUs (Intel Xeon)."]}